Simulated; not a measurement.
{"formula": "LaMnSiN", "space_group": "P4/nmm", "property": "magnetic ground state among collinear orders", "method": {"name": "r²SCAN", "program": "dft", "known_error": "On metals of V to Ni other than oxides and halides in our tests, it told rightly whether a magnet has a net moment or is an antiferromagnet in 82 of 96, made strong magnets' net moments 14% too large on average, and gave moments to 13 of 22 that have no magnetic order. Its competing phases and elements may have used any of our builds. Put on one zero, their energies agreed within 0.13 meV per atom in nine of ten, but about one magnetic run in fifty ended in another state."}, "notes": ["The moments are spins alone, and a site's is that within a sphere whose radius is about 0.4 of its atom's shortest bond.", "Plain r²SCAN's moments in the antiferromagnetic metals that we tested were about right where the measured ones are large, but 1 to 2 μB too high where those are about 2 μB or less. Plain r²SCAN also gives moments, small or large, to many metals that have no magnetic order."], "caution": "Some of these results are doubtful; see the notes after them.", "values": {"magnetic_order": "antiferromagnetic", "kind_of_order_is_decided_in_this_method": true, "net_moment_μB_per_formula_unit": 0.0, "site_moments_μB": {"Mn": [2.8, -2.8]}, "list_of_orders": [{"order": "spins opposed in half of the Mn–Mn pairs at 2.71 Å, 3/4 at 3.83 Å and half at 8.68 Å", "energy_meV_per_magnetic_atom": -53}, {"order": "spins opposed in half of the Mn–Mn pairs at 2.71 Å, 3/4 at 3.83 Å and none at 8.68 Å", "energy_meV_per_magnetic_atom": -49}, {"order": "spins opposed in half of the Mn–Mn pairs at 2.71 Å, all at 3.83 Å and all at 8.68 Å", "energy_meV_per_magnetic_atom": -44}, {"order": "spins opposed in half of the Mn–Mn pairs at 2.71 Å, all at 3.83 Å and none at 8.68 Å", "energy_meV_per_magnetic_atom": -44}, {"order": "the ground state's order (spins opposed in half of the Mn–Mn pairs at 2.71 Å, half at 3.83 Å and all at 8.68 Å)", "energy_meV_per_magnetic_atom": -23}, {"order": "parallel spins", "energy_meV_per_magnetic_atom": 0}, {"order": "spins opposed in all of the Mn–Mn pairs at 2.71 Å, none at 3.83 Å and all at 8.68 Å", "energy_meV_per_magnetic_atom": 6.0}]}, "structure": {"origin_choice": 2, "cell": {"a": 3.852, "c": 8.732}, "sites": [["La", "2c", 0.25, 0.25, 0.3454], ["Mn", "2a", 0.75, 0.25, 0], ["Si", "2c", 0.25, 0.25, 0.8321], ["N", "2c", 0.25, 0.25, 0.6293]], "relaxed_in": "r²SCAN", "starting_structure": "a guess, made by putting other elements into another crystal's structure, and relaxing or resizing it with learned potentials"}, "ground_state": {"method": "r²SCAN", "program": "dft", "energy_above_hull_meV_per_atom": 28}, "notes_on_the_results": {"notes": ["By their coarse meshes of k-points, the list's energies can be several meV off.", "Spins are opposed in half of the Mn–Mn pairs at 2.72 Å and in half at 3.85 Å. The spins form (101) layers 1.8 Å apart, two up and two down.", "This is the lowest state found from 18 collinear starts. The list's distances and energies, per Mn, are from rougher runs with fewer k-points, on the structure relaxed from parallel spins. With the two compared states relaxed and with the full k-points, this state lies 92 meV per Mn below parallel spins. The order that is lowest in the list ends 11.9 meV per Mn above this one. The list leaves out further states, from −33 up.", "In its magnetic order, a distortion strains the crystal by up to 1.9% and shifts atoms by up to 0.09 Å, which is averaged out in the structure that is given.", "The ground state's bands, in r²SCAN, touch or overlap only slightly, and that functional can close a real gap."]}}